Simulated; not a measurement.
{"reaction": "TiBr4 + HCOOH → Ti(HCOO)Br3 + HBr", "what": "Protolysis in the gas: the HCOO of HCOOH takes the place of Br on Ti, and that leaves with its H.", "abbreviations": {"HCOO": "formate"}, "about": "One reaction of two uncharged molecules in the gas. The first is a precursor for atomic layer or chemical vapour deposition, a fragment of one or the product of its earlier exchanges, and the other a co-reactant, etchant, by-product or radical that it may meet. Such reactions run where doses overlap, and are only analogues of those on a surface. The reaction was listed by rule, so the same pair may react faster in another way, and its molecules may never have been made. Each is taken as a monomer, though some, such as BH3 and many of Al's, dimerise. Formulas show which atoms are joined, and no multiple bonds.", "method": {"program": "PySCF 2.15.1, in Gaussian basis sets with density fitting. Elements beyond Kr have scalar-relativistic core potentials, and lighter ones no relativity.", "search": "The learned potential OrbMol-v2 searched each molecule's shapes, conformers and spins. It sought the path from random guesses with the bonds half made, and by drawing the free molecules together, and followed each saddle down on both sides. Isomers of one complex are taken to interconvert freely.", "structures": "The lowest few forms of each molecule and the lowest path's saddles were relaxed in ωB97X-D3(BJ), in def2-TZVP with def2-SVP on C and H. So were that path's intermediates, and the reactants' complex and the deepest one where the potential binds them by over 34 kJ/mol, in one whole spin. That functional also gave the harmonic vibrations (by finite differences), the dipoles, the Mayer bond orders and the Hirshfeld charges, whose free atoms are spherical, spin-restricted Hartree–Fock ones.", "energies": "Single points on those structures in def2-TZVPD, with no counterpoise correction. ωB97M-V is the main method, and each molecule has the spin that is lowest in it. Open shells are unrestricted, and so is a singlet saddle, pair's complex or molecule with a partly filled d shell, where ωB97X-D3(BJ) finds that lower. Those states were tested for stability only in that functional, from which the others start. The d⁰ molecules of Cr, Ru and Os were tested too, unless a doubt says otherwise, but are taken as open shells only where all four functionals prefer that by 8 kJ/mol or more, since exact exchange favours it. Other singlet molecules are restricted and untested. r²SCAN has no exact exchange, and usually puts barriers too low. Spin–orbit coupling is left out, but for the levels of free O, OH and halogen atoms, which are from separate first-order PBE0 runs in our DFT code.", "CCSD(T)": "On restricted Hartree–Fock orbitals with a frozen core, in def2-TZVPP, plus MP2's change on going to def2-QZVPP. It isn't extrapolated to a complete basis. Transition metals' outer s and p shells, and the d shells of Ga to Br and In to I, are correlated in these valence bases with no counterpoise correction, which overbinds their saddles and complexes (by up to 26 kJ/mol, or 39%, in a few tests in MP2).", "thermal_terms": "Ideal gases at 1 bar, of rigid rotors with unscaled harmonic vibrations, each in one conformer. The entropy of modes under about 100 cm⁻¹ is damped by Grimme's formula. All the methods share these terms."}, "known_errors": ["Against measurements on small molecules, ωB97M-V missed three of our five marks. Its reaction enthalpies are off by 7 kJ/mol on average (8%) in 27 cases with no transition metal, which passed, and by 20 (24%) in 14 with one, which missed. Its 16 rates of abstraction are off threefold on average, which passed. Its 12 other rates are off twentyfold, and their changes between like cases by 106%, which missed. The worst are its only two of transition metals: Ti(NMe2)4 with NH3 is ten million times too slow, for no known reason, and Fe(CO)4 with H2, which changes spin, 20,000 times too fast. Its 20 activation energies are off by 7 kJ/mol (42%), which missed. In that order CCSD(T), which lacks that Ti case, is off by 6%, 16%, elevenfold, eightfold and 21%. Four more cases have no calculated rate. Nearly all the rates are of silanes and germanes, and none is of Mo, W, Ru, Rh or Ir, nor of an exchange between centres, a silylation, an addition to an oxo or a transfer of O.", "In 47 random cases with a rate, most of them small, a separate search from other random starts gave one over ten times higher in 1 (2%), by 300,000 times, and over ten times lower in 2.", "DFT refines only the potential's lowest saddle for a stage, unless that fails. "], "molecules": {"TiBr4": {"spin": "singlet", "reacting_bonds": ["Ti–Br 2.30 Å, order 1.24"], "dipole_D": 0.0, "symmetry_number": 12}, "HCOOH": {"spin": "singlet", "reacting_bonds": ["H–O 0.97 Å, order 0.95"], "dipole_D": 1.52, "symmetry_number": 1}, "Ti(HCOO)Br3": {"spin": "singlet", "reacting_bonds": ["Ti–O 2.01 Å, order 0.68; summed over that group's 2 donor atoms, 1.21"], "dipole_D": 2.56, "symmetry_number": 1}, "HBr": {"spin": "singlet", "reacting_bonds": ["H–Br 1.42 Å, order 0.99"], "dipole_D": 0.95, "symmetry_number": 1}}, "reaction_enthalpy_at_298_K_kJ_mol": {"ωB97M-V": 18.8, "PW6B95-D3(BJ)": 25.8, "PBE0-D3(BJ)": 28.9, "r²SCAN-D4": 20.6, "CCSD(T)": 21.5, "range": "10.1 kJ/mol, 44% of their mean size", "signs": "agree"}, "of_which_zero_point_kJ_mol": -12.8, "reaction_entropy_at_298_K_J_mol_K": -4.7, "ωB97M-V_reaction_free_energy_at_1_bar_kJ_mol": {"100 °C": 20.6, "200 °C": 20.8, "300 °C": 20.8, "400 °C": 20.7}, "paths": [{"whole_spin": "singlet", "tries": 192, "path": "The lowest found, which DFT didn't confirm whole, so it has no rate. A lower one may exist.", "stages": [{"no_saddle_in_DFT": "The potential has one between the reactants' complex and the products' complex. DFT converged no saddle from it.", "electronic_energy_of_the_potentials_saddle_over_the_free_reactants_kJ_mol": {"ωB97M-V": 27.5, "PW6B95-D3(BJ)": 27.6, "PBE0-D3(BJ)": 22.2, "r²SCAN-D4": 17.3, "range": "10.3 kJ/mol, 44% of their mean size", "signs": "agree"}}], "lowest_complexes_found": [{"what": "the reactants' complex", "enthalpy_over_the_free_reactants_at_298_K_kJ_mol": {"ωB97M-V": -33.9, "PW6B95-D3(BJ)": -32.9, "PBE0-D3(BJ)": -34.7, "r²SCAN-D4": -35.0, "range": "2.1 kJ/mol, 6% of their mean size", "signs": "agree"}, "entropy_at_298_K_J_mol_K": -146.3, "parting": ["Ti–Br 2.40 Å, order 0.96", "H–O 0.99 Å, order 0.89"], "forming": ["Ti–O 2.19 Å, order 0.29", "H–Br 2.23 Å, order 0.14"], "charge_on_the_first_reactants_atoms_e": -0.17}]}], "run_times": ["search over shapes, conformers and spins, with the learned potential OrbMol-v2, 4 runs (2 to 8 atoms): 14 to 38 s each on 4 vCPUs (AMD EPYC, Intel Xeon).", "ωB97X-D3(BJ) relaxations and vibrations, and single points in four functionals, in PySCF, 2 runs (5 to 8 atoms): 581 to 1,496 s each on 8 vCPUs (AMD EPYC, Intel Xeon).", "ωB97X-D3(BJ) relaxations and vibrations, and single points in four functionals, in PySCF, 2 runs (2 to 5 atoms): 10 to 63 s each on 4 vCPUs (AMD EPYC).", "search for a reaction's path, with the learned potential OrbMol-v2, 2 runs (10 atoms): 188 to 254 s each on 16 vCPUs (AMD EPYC, Intel Xeon).", "ωB97X-D3(BJ) saddle search and vibrations, and single points in four functionals, in PySCF (10 atoms): 1,505 s on 16 vCPUs (AMD EPYC).", "ωB97X-D3(BJ) relaxation of a complex, its vibrations, and single points in four functionals, in PySCF (10 atoms): 1,364 s on 16 vCPUs (AMD EPYC).", "CCSD(T) in a triple-zeta basis, and MP2 in that and a quadruple-zeta one, in PySCF (5 atoms): 996 s on 16 vCPUs (AMD EPYC).", "CCSD(T) in a triple-zeta basis, and MP2 in that and a quadruple-zeta one, in PySCF, 2 runs (2 to 5 atoms): 6 to 26 s each on 4 vCPUs (AMD EPYC).", "CCSD(T) in a triple-zeta basis, and MP2 in that and a quadruple-zeta one, in PySCF (8 atoms): 2,200 s on 32 vCPUs (AMD EPYC)."]}